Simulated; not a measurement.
{"formula": "BaAl4As2O12", "space_group": "I4/m", "property": "lattice thermal conductivity", "of": {"temperature_K": 300}, "method": {"name": "the phonons' Boltzmann equation with three-phonon, four-phonon and isotope scattering, and wave-like tunnelling between branches, on forces from r²SCAN", "program": "The DFT code, phono3py 4.13 and FourPhonon 1.3, with our own scripts for the force constants", "known_error": "In our test of r²SCAN near 300 K on 44 crystals that are bonded in three dimensions, it lay typically 13% above single crystals' measured values and 50% above polycrystals', and one in ten was off by a factor of 2."}, "notes": ["The conductivity is a mean over directions, for the perfect lattice as it is at 0 K, whether or not that survives to this temperature.", "The force constants were fitted to the forces in 38 randomly displaced supercells, with Born charges found by perturbation theory with r²SCAN.", "The strongest bonds set the cubic forces' share, which says little of a loosely held atom.", "The carriers' medians are weighted by the heat that each mode carries, and that of the free path needn't be the product of the other two. These medians follow whichever modes still carry the heat, so more scattering can raise them.", "Branches are counted from the lowest at each wavevector.", "The phonons' mesh has 90 wavevectors, and a listed mode's share of the heat is that of all its equivalent wavevectors together. The modes nearest Γ also stand for the longer waves that the mesh misses, so their shares, and those of the lowest frequencies, depend on the mesh.", "Tunnelling between branches is in the conductivity, and is left out of the shares of the heat and of the medians.", "The crystal is taken as perfectly ordered, and any mixing of its elements on one kind of site, as in a solid solution, would usually lower the conductivity, and greatly if their masses differ widely.", "Wavevectors q are in the reciprocal axes of the conventional cell.", "The remaining notes are on the crystal's structure and ground state.", "The gap in r²SCAN is typically 20 to 30% too narrow, by our tests."], "structure": {"cell": {"a": 9.646, "c": 8.463}, "sites": [["Ba", "4e", 0, 0, 0.2157], ["Al", "16i", 0.1499, 0.337, 0.1653], ["As", "8h", 0.1672, 0.6505, 0], ["O", "8h", 0.1565, 0.1989, 0], ["O", "8h", 0.1613, 0.4641, 0], ["O", "16i", 0.0429, 0.6681, 0.1625], ["O", "16i", 0.153, 0.2049, 0.3387]], "relaxed_in": "r²SCAN", "starting_structure": "a guess, made by putting other elements into another crystal's structure, and relaxing or resizing it with learned potentials"}, "values": {"conductivity_W_per_m_K": 12, "conductivity_by_axis_W_per_m_K": {"a": 11, "b": 11, "c": 15}, "isotopically_pure_conductivity_W_per_m_K": 12, "conductivity_in_100_nm_grains_W_per_m_K": 7.5, "conductivity_by_axis_within_one_100_nm_grain_W_per_m_K": {"a": 6.1, "b": 6.1, "c": 10}, "frequency_below_which_heat_is_carried_in_100_nm_grains_cm-1": {"50%": 134, "90%": 351}, "percent_of_heat_by_the_lowest_three_branches_in_100_nm_grains": 30, "lattice_thermal_diffusivity_mm2_per_s": 4.7, "isochoric_heat_capacity_MJ_per_m3_K": 2.65, "heat_carriers": {"median_free_path_nm": 50, "median_speed_km_per_s": 3.5, "median_lifetime_ps": 17, "percent_of_heat_capacity_that_carries_half_the_heat": 0.87}, "frequency_below_which_heat_is_carried_cm-1": {"50%": 79, "90%": 276}, "percent_of_heat_by_frequency_cm-1": {"0 to 50": 22, "50 to 100": 35, "100 to 150": 13, "150 to 200": 11, "200 to 250": 7, "250 to 300": 3, "300 to 350": 3, "350 to 400": 3, "over 400": 3}, "percent_of_heat_by_branch": {"1": 27, "2": 15, "3": 5, "4": 9, "5": 1, "6": 1, "7 to 114": 42}, "modes_that_carry_the_most_heat": [{"branch": 1, "at": "q = (1/3, 0, 0)", "equivalent_wavevectors": 4, "frequency_cm-1": 48, "speed_km_per_s": 5.5, "lifetime_ps": 49, "percent_of_heat": 12.7}, {"branch": 4, "at": "q = (1/3, 0, 0)", "equivalent_wavevectors": 4, "frequency_cm-1": 79, "speed_km_per_s": 6.4, "lifetime_ps": 23, "percent_of_heat": 7.7}, {"branch": 1, "at": "q = (1/3, 1/3, 0)", "equivalent_wavevectors": 4, "frequency_cm-1": 55, "speed_km_per_s": 4.8, "lifetime_ps": 32, "percent_of_heat": 4.7}, {"branch": 1, "at": "q = (1/3, 0, 1/5)", "equivalent_wavevectors": 8, "frequency_cm-1": 56, "speed_km_per_s": 3.2, "lifetime_ps": 33, "percent_of_heat": 4.5}, {"branch": 1, "at": "q = (0, 0, 1/5)", "equivalent_wavevectors": 2, "frequency_cm-1": 37, "speed_km_per_s": 4.5, "lifetime_ps": 77, "percent_of_heat": 3.7}, {"branch": 2, "at": "q = (0, 0, 1/5)", "equivalent_wavevectors": 2, "frequency_cm-1": 37, "speed_km_per_s": 4.5, "lifetime_ps": 77, "percent_of_heat": 3.7}, {"branch": 2, "at": "q = (1/3, 0, 1/5)", "equivalent_wavevectors": 8, "frequency_cm-1": 61, "speed_km_per_s": 3.2, "lifetime_ps": 28, "percent_of_heat": 3.7}, {"branch": 2, "at": "q = (1/3, 1/3, 1/5)", "equivalent_wavevectors": 8, "frequency_cm-1": 66, "speed_km_per_s": 3.5, "lifetime_ps": 22, "percent_of_heat": 3.0}], "heat_capacity_weighted_anharmonic_linewidth_percent_of_frequency": 0.77, "cubic_forces_at_classical_thermal_displacements_percent_of_harmonic": 11, "four_phonon_percent_of_heat_carrying_phonons_scattering": 2, "tunnelling_percent_of_conductivity": 5}, "ground_state": {"method": "r²SCAN", "program": "dft", "energy_above_hull_meV_per_atom": 0, "magnetic_order": "none"}, "notes_on_the_results": {"notes": ["The conductivity would be 2% higher without four-phonon scattering, and 1% higher in the relaxation-time approximation.", "Our own correction for the longest sound waves, which phono3py's mesh samples poorly, gives 19% of the conductivity.", "The grains' walls are taken to scatter every phonon. The conductivity in grains includes 0.63 W/(m K) of tunnelling, which was calculated again with the walls' scattering added to the modes' widths. The values by axis within one grain include tunnelling.", "Tunnelling isn't calculated again for the mean values without four-phonon scattering and with one isotope of each element, but is held at 0.63 W/(m K).", "By the fitted force constants, the lowest optical mode at Γ is 69 cm⁻¹, moving the atoms mostly along c, with 76% of its kinetic energy on Ba and 10% on O; and the lowest mode of the waves that double the cell, at q = (1/2, 1/2, 0), is 60 cm⁻¹, moving the atoms mostly along c, with 99% of its kinetic energy on Ba. A mode can be low because its atoms are heavy, so these shares needn't show which atom is held most loosely.", "A separate calculation of its harmonic spectrum, by frozen waves, found no imaginary mode at its own wavevectors."]}, "run_times": {"this_property": ["Drawing of randomly displaced supercells: 4 s on 4 vCPUs (AMD EPYC).", "r²SCAN single point, 42 runs: from 9 s (152 atoms, 1 k-point) to 52 s (190 atoms, 2×2×2 k-mesh) on 16 vCPUs (AMD EPYC), summing to 12 min.", "r²SCAN DFPT permittivity and Born charges with their ground state (38 atoms, 3×3×3 k-mesh, further k-points of its own for the field's response): 19 s on 16 vCPUs (AMD EPYC).", "phono3py and FourPhonon, phonon Boltzmann transport with three-phonon scattering and randomly sampled four-phonon processes, after a fit of force constants to given forces (38 atoms, 90 three-phonon q-points): 5.0 min on 16 vCPUs (AMD EPYC).", "Together these used 4.6 vCPU-hours."]}}